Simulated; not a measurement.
{"formula": "MgPdGa4", "space_group": "Cmcm", "property": "Bader charges", "method": {"name": "r²SCAN, with Bader's analysis of the density", "program": "our DFT code", "known_error": "In our tests on over 100 crystals, our DFT code's and VASP's mean charges of an element differed by 0.01 e in the median, and by about 0.3 e at most, in perchlorates, where our DFT code's match a calculation with all the electrons."}, "notes": ["Sites are numbered by element in the order of the structure's list, and are given only where an element's atoms differ by 0.05 e or more.", "A Bader charge is not an oxidation state: in a salt it's usually smaller, and in an alloy it also counts how the atoms share the space.", "Our own script averages the atoms' charges, and gives any maximum of the density on a bond between two like atoms of a non-metal or metalloid to those atoms.", "Electrons between the atoms, as in an electride, count as an atom's unless the density has a maximum there."], "values": {"mean_charges_e": {"Mg": 1.59, "Pd": -1.32, "Ga": -0.07}, "charges_of_unlike_sites_e": {"Ga1": -0.24, "Ga2": -0.22, "Ga3": 0.1}, "mean_basin_volumes_Å3": {"Mg": 6.9, "Pd": 22.1, "Ga": 18.9}}, "structure": {"cell": {"a": 3.958, "b": 14.324, "c": 7.389}, "sites": [["Mg", "4c", 0, 0.3693, 0.25], ["Pd", "4c", 0, 0.7347, 0.25], ["Ga", "4a", 0, 0, 0], ["Ga", "4c", 0, 0.5585, 0.25], ["Ga", "8f", 0, 0.1774, 0.0521]], "relaxed_in": "r²SCAN", "starting_structure": "a guess, made by putting other elements into a known structure and scaling its cell"}, "ground_state": {"method": "r²SCAN", "program": "our DFT code", "energy_above_hull_meV_per_atom": 37, "magnetic_order": "none"}, "run_times": {"this_property": ["Our DFT code, r²SCAN single point with Bader charges (12 atoms, 480 k-points): 10 s on 16 vCPUs (AMD EPYC)."]}}